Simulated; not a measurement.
{"subject": "Segregation of P to the Σ3 (111)[1-10] symmetric tilt boundary of W (bcc)", "series": ["Guests at the Σ3 (111)[1-10] symmetric tilt boundary of W (bcc), in which the guest changes", "P at the grain boundaries of W (bcc), in which the boundary changes", "P at the Σ3 (111)[1-10] symmetric tilt boundary of bcc metals, in which the host changes"], "method": "Plane-wave PAW r²SCAN, at a cutoff of 330 eV, with no spin–orbit coupling, zero-point energy or entropy. The periodic cell has 120 sites and one guest for every 0.70 nm² of the boundary, 9.0 Å from its images. Its size is fixed, and its second boundary, whose atoms are held, is 14.1 Å away. The learned potential PET-MAD proposed forms at the boundary from 39 starts. r²SCAN relaxed 4 of those forms, mostly the likeliest to be lowest. The perfect crystal, in a cell of 128 sites, was searched likewise. The starts had the guest both on sites and in holes, and an atom that it replaces goes to the perfect crystal. A guest beside a vacancy wasn't tried, and a large one may lie lower there. Relaxations ran to 0.015 eV/Å, looser than the program's default, on 6 k-points with a Gaussian smearing of 0.25 eV. Each energy is a single point on 30 k-points, at a smearing of 0.15 eV, with a search for lower electronic states, extrapolated to no smearing. In those the program solves a few k-points and interpolates to the rest, which isn't its default, and the search's trials take a coarser mesh. The other cells' meshes are about as dense. The other methods are such single points on r²SCAN's lowest structures, scaled to their own volume of W: PBEsol (330 eV, lengths × 0.9952) and RPBE (330 eV, lengths × 1.0091). Neighbours are an element's atoms up to 1.25 times as far as its nearest. A segregation energy is a form's energy less that of the guest's lowest form in the perfect crystal, so a negative one means that the boundary binds it. Whether the guest would dissolve or precipitate isn't tested.", "known_errors": "In our tests on 14 cases in metals, twice the area moved the lowest segregation energy by 0.04 eV on average (6% of the mean size, and at most 0.20 eV), and the change in the work of separation by 0.05 eV on average (5% of the mean size, and at most 0.39 eV). Harder searches on other potentials found a form over 0.05 eV lower, in the bulk or at the boundary, in none of 40 random cases, and on the faces in 1 of 40.", "lab_check": "This sort missed its lab check, of segregation energies in metals. Differences between guests' enthalpies in one metal were off by 0.43 eV, or 139% of their measured size. The median of three of our higher-energy boundaries stood for a polycrystal. Ours is the lowest site's energy at 0 K, while a measurement is made hot, and averages over many sites.", "clean_boundary": {"method": "r²SCAN", "crystal": "bcc", "sigma": 3, "disorientation_deg": 60.0, "energy_J_m2": 2.584, "excess_volume_A": 0.36, "work_of_separation_J_m2": 5.09, "roomiest_hole_radius_A": 2.16, "roomiest_hole_radius_in_the_bulk_A": 1.77, "repeat_in_coincidence_cells": 1, "found_by": "A search of 3,312 trials on interatomic potentials, ranked by the learned PET-MAD, varied the grains' slide, the boundary's number of atoms and its repeat, at the crystal's composition. r²SCAN relaxed the lowest candidates, and this is the lowest of those that ended soundly, or the simplest that ties with it. Another form lies within 3% of its energy."}, "in_the_perfect_crystal": [{"form": "in place of W", "r²SCAN": {"site_without_the_guest": {"neighbours": "14 W at a mean 2.92 Å", "Voronoi_volume_A3": 15.9}, "guest_to_neighbours_A": {"W": [2.73, 2.73, 2.73, 2.73, 2.74, 2.74, 2.74, 2.74, 3.17, 3.17, 3.17, 3.17, 3.17, 3.17]}, "guest_Voronoi_volume_A3": 15.8, "largest_move_of_the_host_A": 0.01, "guest_Bader_charge_e": -0.93}}], "at_the_boundary": [{"form": "interstitial, on the plane", "such_places_per_nm2": 5.75, "r²SCAN": {"nearest_site_of_the_clean_cell_A": 2.0, "guest_to_neighbours_A": {"W": [2.24, 2.24, 2.59, 2.6, 2.62]}, "guest_Voronoi_volume_A3": 13.4, "largest_move_of_the_host_A": 0.24, "guest_Bader_charge_e": -1.04, "segregation_energy_eV": -2.9}}, {"form": "in place of W, 1.2 Å from the plane (the tightest site)", "such_places_per_nm2": 11.5, "r²SCAN": {"site_without_the_guest": {"neighbours": "11 W at a mean 2.82 Å", "Voronoi_volume_A3": 16.0}, "guest_to_neighbours_A": {"W": [2.37, 2.43, 2.59, 2.61, 2.64, 2.93, 2.95]}, "guest_Voronoi_volume_A3": 15.0, "largest_move_of_the_host_A": 0.28, "guest_Bader_charge_e": -1.13, "segregation_energy_eV": -2.21}}, {"form": "near a site of W, whose atom it has pushed into a hole, 2.7 Å from the plane", "such_places_per_nm2": 11.5, "r²SCAN": {"site_without_the_guest": {"neighbours": "13 W at a mean 2.96 Å", "Voronoi_volume_A3": 17.4}, "guest_off_that_site_A": 0.72, "guest_to_neighbours_A": {"W": [2.24, 2.28, 2.44, 2.67, 2.68, 2.78, 2.78]}, "guest_Voronoi_volume_A3": 13.5, "largest_move_of_the_host_but_for_the_pushed_atom_A": 0.18, "guest_Bader_charge_e": -1.08, "segregation_energy_eV": -2.12}}, {"form": "in place of W, 2.0 Å from the plane", "such_places_per_nm2": 11.5, "r²SCAN": {"site_without_the_guest": {"neighbours": "13 W at a mean 2.96 Å", "Voronoi_volume_A3": 17.4}, "guest_to_neighbours_A": {"W": [2.51, 2.66, 2.66, 2.66, 2.68, 2.68, 2.68, 3.03, 3.03, 3.03]}, "guest_Voronoi_volume_A3": 16.5, "largest_move_of_the_host_A": 0.11, "guest_Bader_charge_e": -1.03, "segregation_energy_eV": -1.27}}], "lowest_form": {"segregation_energy_eV": {"r²SCAN": -2.9, "PBEsol": -2.5, "RPBE": -2.51}, "agreement": "The methods agree on the sign. In r²SCAN, PBEsol and RPBE the boundary binds the guest. They span 0.40 eV, or 14% of the largest."}, "cohesion": {"method": "The cell is parted at the weakest cut that was found for the clean boundary (others may be as weak) by 13 Å of vacuum, with a dipole correction, and relaxed. The change in the work of separation is the guest's energy on the faces less that in its lowest form at the boundary (Rice and Wang's measure), so a positive one strengthens it and a negative one embrittles it. This is ideal brittle parting, with no plasticity, and it matters only as far as the guest gathers there. r²SCAN relaxed 3 of the potential's forms on the faces.", "lab_check": "This sort passed its lab check, of the sign of a guest's effect on cohesion in metals. Most of those measurements are loose, and the size of the change is unchecked.", "with_the_guest_in_its_lowest_form_on_or_just_under_either_face": {"form": "added, 0.9 Å beyond the outermost plane of a face", "r²SCAN": {"guest_to_neighbours_A": {"W": [2.49, 2.49, 2.58, 2.58]}, "largest_move_of_the_host_A": 0.14, "guest_Bader_charge_e": -0.93, "change_in_work_function_eV": 0.11, "segregation_energy_eV": -3.76}, "change_in_work_of_separation_eV_per_guest": {"r²SCAN": -0.86, "PBEsol": -0.71, "RPBE": -0.9}, "at_this_coverage": {"r²SCAN": {"J_m2": -0.2, "percent_of_the_clean_work": -3.9}}, "agreement": "The methods agree on the sign. In r²SCAN, PBEsol and RPBE it lowers the work of separation of the boundary. They span 0.19 eV, or 21% of the largest."}, "with_the_guest_left_where_that_cut_finds_it": "the same form"}, "structure": {"about": "The lowest form at the boundary, relaxed in r²SCAN, in Å, from the guest outwards. The boundary is normal to z.", "cell": [[8.963, 0.0, 0.0], [4.482, 7.762, 0.0], [0.0, 0.0, 28.16]], "atoms": "P 0.00 0.00 0.00; W 0.00 -0.03 2.24; W 0.00 -0.03 -2.24; W -2.26 1.28 0.00; W 2.26 1.28 0.00; W 0.00 -2.62 0.00; W 0.00 2.57 -1.26; W 0.00 2.57 1.26; W -2.25 -1.32 -1.26; W 2.25 -1.32 1.26; W -2.25 -1.32 1.26; W 2.25 -1.32 -1.26; W -2.26 1.28 -2.96; W 2.27 1.28 2.96; W -2.27 1.28 2.96; W 2.27 1.28 -2.96; W 0.00 -2.64 -2.96; W 0.00 -2.64 2.96; W 0.00 2.57 -3.90; W 0.00 2.57 3.90; W -2.24 -1.32 -3.90; W 2.24 -1.32 3.90; W -2.24 -1.32 3.90; W 2.24 -1.32 -3.90; W 0.00 -0.02 4.86; W 0.00 -0.02 -4.86; W -2.24 3.85 -2.01; W 2.24 3.85 2.01; W -2.24 3.85 2.01; W 2.24 3.85 -2.01; W -4.48 -0.02 -2.01; W -4.48 -0.02 2.01; W -4.48 -2.61 0.00; W 4.48 2.56 1.25; W 4.48 2.56 -1.25; W -4.48 -2.61 -2.91; W -4.48 -2.61 2.91; W -2.25 1.27 -5.70; W 2.25 1.27 5.70; W -2.25 1.27 5.70; W 2.25 1.27 -5.70; W 0.00 -2.62 5.70; W 0.00 -2.62 -5.70; W 4.48 2.56 3.88; W 4.48 2.56 -3.89; W -2.24 3.86 -4.77; W 2.24 3.86 4.77; W -2.24 3.86 4.77; W 2.24 3.86 -4.77; W -4.48 -0.03 -4.78; W -4.48 -0.03 4.78; W 0.00 2.57 6.62; W 0.00 2.57 -6.62; W 2.24 -1.32 6.62; W -2.24 -1.32 -6.62; W -2.25 -1.32 6.62; W 2.25 -1.32 -6.62; W 0.00 -0.02 7.53; W 0.00 -0.02 -7.53; W -4.48 -2.61 -5.68; W -4.48 -2.61 5.68; W 4.48 2.56 6.61; W 4.48 2.56 -6.61; W 2.24 3.86 7.51; W -2.24 3.86 -7.51; W -2.24 3.86 7.51; W 2.24 3.86 -7.51; W -4.48 -0.02 -7.51; W -4.48 -0.02 7.51; W 2.24 1.27 8.45; W -2.24 1.27 8.45; W -2.24 1.27 -8.45; W 2.24 1.27 -8.45; W 0.00 -2.61 8.45; W 0.00 -2.61 -8.45; W 0.00 2.57 9.35; W 0.00 2.57 -9.35; W 2.24 -1.32 9.35; W -2.24 -1.32 9.35; W -2.24 -1.32 -9.35; W 2.24 -1.32 -9.35; W -4.48 -2.61 -8.44; W -4.48 -2.61 8.44; W 0.00 -0.02 10.24; W 0.00 -0.02 -10.24; W 4.48 2.56 9.35; W 4.48 2.56 -9.35; W -2.24 3.86 10.23; W 2.24 3.86 10.23; W 2.24 3.86 -10.23; W -2.24 3.86 -10.23; W -4.48 -0.02 -10.23; W -4.48 -0.02 10.23; W 2.24 1.27 11.19; W 2.24 1.27 -11.19; W -2.24 1.27 11.19; W -2.24 1.27 -11.19; W 0.00 -2.61 11.19; W 0.00 -2.61 -11.19; W -4.48 -2.61 -11.19; W -4.48 -2.61 11.19; W 0.00 2.57 12.08; W 0.00 2.57 -12.08; W 2.24 -1.31 12.08; W -2.24 -1.31 12.08; W 2.24 -1.31 -12.08; W -2.24 -1.31 -12.08; W 0.00 -0.02 12.84; W 0.00 -0.02 -12.84; W 4.48 2.57 12.08; W 4.48 2.57 -12.08; W 2.24 3.86 12.84; W -2.24 3.86 12.84; W 2.24 3.86 -12.84; W -2.24 3.86 -12.84; W -4.48 -0.02 12.84; W -4.48 -0.02 -12.84; W 2.24 1.27 14.08; W -2.24 1.27 14.08; W 0.00 -2.61 14.08; W -4.48 -2.61 14.08"}, "run_times": ["relaxations with the learned potential PET-MAD, which propose the guest's sites, 3 runs (120 to 128 atoms): 69 to 164 s each on 16 vCPUs (AMD EPYC).", "r²SCAN relaxation, 15 runs (120 to 129 atoms): 101 to 422 s each on 8 vCPUs (AMD EPYC).", "r²SCAN single point, with a search for lower electronic states, in the DFT code, 7 runs (120 to 128 atoms): 31 to 41 s each on one H200.", "PBEsol stresses of the perfect crystal, for its lattice, in the DFT code (1 atoms): 4 s on 16 vCPUs (AMD EPYC).", "PBEsol single point, with a search for lower electronic states, in the DFT code, 2 runs (128 atoms): 14 to 23 s each on one H200.", "RPBE stresses of the perfect crystal, for its lattice, in the DFT code (1 atoms): 5 s on 16 vCPUs (AMD EPYC).", "RPBE single point, with a search for lower electronic states, in the DFT code, 3 runs (120 to 128 atoms): 12 to 26 s each on one H200.", "PBEsol single point, with a search for lower electronic states, in the DFT code, 2 runs (120 to 121 atoms): 25 to 28 s each on one H100.", "RPBE single point, with a search for lower electronic states, in the DFT code (121 atoms): 25 s on one H100.", "r²SCAN single point, with a search for lower electronic states, in the DFT code (120 atoms): 54 s on one H100.", "r²SCAN single point, with a search for lower electronic states, in the DFT code, 2 runs (120 to 121 atoms): 586 to 641 s each on 16 vCPUs (AMD EPYC).", "PBEsol single point, with a search for lower electronic states, in the DFT code, 2 runs (120 to 121 atoms): 305 to 364 s each on 16 vCPUs (AMD EPYC).", "RPBE single point, with a search for lower electronic states, in the DFT code, 2 runs (120 to 121 atoms): 371 to 568 s each on 16 vCPUs (AMD EPYC)."]}